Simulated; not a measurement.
{"formula": "Rb2PbSi3O9", "space_group": "P6_3/m", "property": "orbital make-up of the electronic states", "method": {"name": "r²SCAN, with Löwdin's projections of the states", "program": "our DFT code", "known_error": "In our tests on 61 crystals, our DFT code and VASP agreed within 0.05 eV on a centre and 1 point on a share nine times in ten, but another choice of orbitals often changes a share by 10 to 60% of itself, and typically moves a centre by 0.1 eV, or by 0.3 for an early metal's d and 0.7 for a metal's p."}, "notes": ["Our DFT code projects the states on free atoms' orbitals, made orthogonal by Löwdin's method, and our own script averages over energy, so counts and shares are approximate.", "A shell's centre is the mean energy of the middle 80% of its filled states, over all its element's atoms, and its marks are the means around their 10% and 90% points. Its count includes its share of the bonds, so a formally empty shell has one too.", "What a shell has below the lowest energy that is counted, as in the 2s bands of N, O and F, is left out, so its count can be short.", "Energies are from the valence-band top, and states are counted down to −12 eV, or −17 for Rb 4p and Pb 6s. A shell may have gaps between its marks, so its centre is a mean and needn't be a level. Weight in a distant band can pull a mark far out, and the centre too.", "The shares of the highest filled and the lowest empty state are means over any states that are degenerate with them. Those within 0.3 eV can differ, since a flatter band nearby can outweigh that state.", "The rest of the states lies in shells that aren't named, such as most elements' outer s, or in no orbital, as between the atoms. Most metals' empty p shells aren't projected on, so their neighbours' counts and shares take in part of that weight.", "These states are calculated without spin–orbit coupling, which would split Pb 6p and Rb 4p.", "The remaining notes are on the crystal's structure and ground state.", "The gap in r²SCAN is typically 20 to 30% too narrow, by our tests."], "values": {"filled_shells": {"Rb 4p": {"electrons_per_atom": 6.0, "centre_eV": -8.54, "lower_mark_eV": -8.8, "upper_mark_eV": -8.4}, "Pb 6s": {"electrons_per_atom": 0.8, "centre_eV": -7.47, "lower_mark_eV": -8.6, "upper_mark_eV": -4.8}, "Pb 6p": {"electrons_per_atom": 0.9, "centre_eV": -4.02, "lower_mark_eV": -5.7, "upper_mark_eV": -1.9}, "Si 3p": {"electrons_per_atom": 0.9, "centre_eV": -4.15, "lower_mark_eV": -7.0, "upper_mark_eV": -1.6}, "O 2p": {"electrons_per_atom": 5.1, "centre_eV": -2.35, "lower_mark_eV": -6.0, "upper_mark_eV": -0.5}}, "shares_within_0.3_eV_of_the_valence_band_top_percent": {"O 2p": 98, "the rest": 2}, "shares_within_0.3_eV_of_the_conduction_band_bottom_percent": {"Pb 6s": 39, "O 2p": 31, "Si 3p": 2, "the rest": 28}, "shares_of_the_highest_filled_state_percent": {"O 2p": 99, "the rest": 1}, "shares_of_the_lowest_empty_state_percent": {"Pb 6s": 35, "O 2p": 27, "Si 3p": 2, "the rest": 36}}, "structure": {"cell": {"a": 7.096, "c": 10.231}, "sites": [["Rb", "4f", "1/3", "2/3", 0.0584], ["Pb", "2b", 0, 0, 0], ["Si", "6h", 0.3892, 0.1348, 0.25], ["O", "6h", 0.4936, 0.4005, 0.25], ["O", "12i", 0.0278, 0.7634, 0.6158]], "relaxed_in": "r²SCAN", "starting_structure": "a guess, made by putting other elements into another crystal's structure, and relaxing or resizing it with learned potentials"}, "ground_state": {"method": "r²SCAN", "program": "our DFT code", "energy_above_hull_meV_per_atom": 0, "magnetic_order": "none"}, "notes_on_the_results": {"notes": ["The highest energy at which Rb 4p holds most of the states is −8.34 eV, with no empty range between that and the next filled states."]}, "run_times": {"this_property": ["Our DFT code, r²SCAN single point with density of states (30 atoms, 48 k-points, 486-point k-mesh for the density of states): 15 s on 16 vCPUs (AMD EPYC)."]}}